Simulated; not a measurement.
{"material": "P2₁/c Ba₃As₁₄(001) on Immm LiC(011)", "family": "junctions of semiconductors and insulators", "design": {"substrate": "LiC", "film": "Ba3As14", "fit": 1}, "method": "One abrupt interface between two stoichiometric slabs in vacuum, at 0 K, with the film strained to the substrate. Indices are on the axes of each space group's standard setting. Each crystal was relaxed beforehand in r²SCAN+rVV10 in VASP. The learned potential PET-MAD ranked its faces and endings, and with D3 chose the arrangement, and but for magnetic metals and some other magnets set the film's thinning and inner displacements and each slab's far face, which DFT holds as they are. r²SCAN+rVV10 in our DFT code (PAW, 480 eV, dipole correction) relaxed up to 6 Å on each side of the interface, and the same atoms of each slab alone, for up to three pairs of endings. The values are those of the pair with the highest work of separation less the cost of its two cuts, which is the potential's less what the bare slabs gain in DFT. Band edges are those of the unstrained bulk crystals in HSE06, plus any spin–orbit shift from r²SCAN in VASP, lined up by the atoms' potentials in each slab's middle, and followed to the interface along any field there.", "check_against_measurements": {"summary": "The valence offsets were compared with published measurements on 103 pairs, whatever face was measured, and the conduction offsets on 40, many of them derived from measured gaps. They were 0.91 and 0.93 eV off (root mean square). Half of the valence offsets were within 0.38 eV, but 19 missed by over 1 eV, and the worst by 3.9 eV. Sorted afterwards, those with a face that is said to be made neutral by a partly filled plane, or with a warning of a field, did no better than predicting no change, and those with a gap of over 6 eV were about 1.2 eV off. The work and the dipole are unchecked. About a fifth of the library was added after this comparison: most of its magnets, ordered alloys and semimetals, every crystal of over 24 atoms, and those with Pr, Nd or a noble gas.", "properties": {"valence offset": {"bar": "missed, with a mean error in a change of 0.92 eV, against a bar of 0.35 and 1.76 for predicting no change", "least_change_taken_as_resolved": "0.95 eV"}, "conduction offset": {"bar": "missed, with a mean error in a change of 0.70 eV, against a bar of 0.35 and 1.42 for predicting no change", "least_change_taken_as_resolved": "0.95 eV"}}}, "known_limit": "Our DFT code often warns that a k-mesh, which is shifted off Γ, lacks the crystal's symmetry. For 107 bulk crystals with that warning, the HSE06 gaps were within 0.1 eV of VASP's. Its effect on the slabs is untested.", "warnings": ["Only those faces of Ba₃As₁₄ that have small cells were tried, so it may have one of lower energy.", "Nothing tests how far the two crystals would react in time, or whether this interface could be grown. Other faces, endings or oxygen contents can give very different values."], "caution": "Some of these results are doubtful; see the notes after them.", "substrate": {"formula": "LiC", "space_group": "Immm", "lattice_lengths_A": [3.582, 4.812, 5.329], "face": "(011)", "cells_in_the_ending": 1, "outer_planes_before_relaxing": "Li, C at 0.5 Å, C at 1.4 Å, Li at 1.9 Å", "on_the_relaxed_bare_face": "each element's outermost atom lies at a depth of 0.0 Å for Li and 0.4 Å for C", "hse06_gap_eV": 4.64, "r2scan_rvv10_gap_without_spin_orbit_coupling_eV": 3.68, "spin_orbit_coupling_included": false, "bare_ionisation_energy_eV": 6.16, "bare_electron_affinity_eV": 1.52}, "film": {"formula": "Ba3As14", "space_group": "P2_1/c", "lattice_lengths_A": [6.878, 13.681, 12.175], "face": "(001)", "cells_in_the_ending": 1, "outer_planes_before_relaxing": "As₂, As₂ at 0.5 Å, As at 1.5 Å, BaAs at 2.4 Å (the cut goes through a plane of BaAs₃, and leaves it partly filled, with As₂)", "on_the_relaxed_bare_face": "each element's outermost atom lies at a depth of 0.0 Å for As and 2.5 Å for Ba", "note": "The lattice lengths are the unstrained crystal's, and the bare levels the strained film's.", "hse06_gap_eV": 1.76, "r2scan_rvv10_gap_without_spin_orbit_coupling_eV": 1.4, "spin_orbit_coupling_included": true, "bare_ionisation_energy_eV": 5.95, "bare_electron_affinity_eV": 4.2}, "fit": "1 cell of Ba₃As₁₄(001) on 8 of LiC(011), with [100] along [01-1], in 102.9 Å² and 277 atoms; the film is strained by +4.7% and +4.4% in the plane and −3.4% along its normal", "values": {"valence_offset_eV": 0.19, "conduction_offset_eV": -2.7, "work_of_separation_J_per_m2": 0.15, "shortest_distance_across_A": 2.77, "interface_dipole_eV": -0.02, "alignment": "straddling (type I), with the lower conduction edge in Ba₃As₁₄ and the higher valence edge in Ba₃As₁₄"}, "standard_errors": {}, "definitions": {"valence_offset_eV": "The film's valence edge less the substrate's.", "conduction_offset_eV": "The film's conduction edge less the substrate's.", "work_of_separation_J_per_m2": "The energy to part the interface into two relaxed slabs, with the film still strained.", "shortest_distance_across_A": "The shortest distance between an atom of the substrate and one of the film.", "interface_dipole_eV": "How far joining raises the film's levels against the substrate's, from where a common vacuum level puts them."}, "search": ["the learned potential PET-MAD, with D3's dispersion, relaxed 32 placings, and has a work of separation of 0.20 J/m² for this one", "LiC ends, before relaxing and in one cell of its face, in Li, C at 0.5 Å, C at 1.4 Å, Li at 1.9 Å", "Ba₃As₁₄ ends, before relaxing and in one cell of its face, in As₂, As₂ at 0.5 Å, As at 1.5 Å, BaAs at 2.4 Å (the cut goes through a plane of BaAs₃, and leaves it partly filled, with As₂)"], "other_endings": [], "bonding": "shortest distance across 2.77 Å (As–Li, the film's atom first); contacts within 1.17 times their covalent radii and 0.7 Å of both atoms' shortest: As–Li 1.9 per nm² at 2.77–2.82 Å", "structure": {"cell_A": [[0.0, 7.18, 0.0], [-14.327, 0.0, 0.0], [0.0, 0.0, 64.0]], "symbols": "Li C C Li Li C C Li Li C C Li Li C C Li Li C C Li Li C C Li Li C C Li Li C C Li Li C C Li Li C C Li Li C C Li Li C C Li Li C C Li Li C C Li Li C C Li Li C C Li Li C C Li Li C C Li Li C C Li Li C C Li Li C C Li Li C C Li Li C C Li Li C C Li Li C C Li Li C C Li Li C C Li Li C C Li Li C C Li Li C C Li Li C C Li Li C C Li Li C C Li Li C C Li Li C C Li Li C C Li Li C C Li Li C C Li Li C C Li Li C C Li Li C C Li Li C C Li Li C C Li Li C C Li Li C C Li Li C C Li Li C C Li Li C C Li As As As As As Ba As As Ba As As Ba As As As As As As As As As As Ba As As Ba As As Ba As As As As As As As As As As Ba As As Ba As As Ba As As As As As As As As As As Ba As As Ba As As Ba As As As As As As As As As As Ba As As Ba As As Ba As As As As As", "substrate_atoms": 192, "positions_from_the_learned_potential_A": [[-10.75, 1.25, 7.64], [-10.75, 3.34, 8.02], [-8.95, 0.63, 8.9], [-8.95, 2.77, 9.38], [-8.96, 0.87, 11.09], [-8.96, 3.02, 11.57], [-10.75, 0.27, 12.49], [-10.75, 2.41, 12.96], [-10.75, 0.51, 14.67], [-10.75, 2.65, 15.14], [-10.75, 3.49, 16.07], [-8.95, 2.04, 16.53], [-8.95, 0.15, 18.24], [-8.95, 2.29, 18.71], [-8.95, 3.13, 19.64], [-10.75, 1.68, 20.1], [-8.95, 3.37, 21.81], [-10.75, 1.92, 22.28], [-10.74, 2.76, 23.2], [-8.95, 1.32, 23.69], [-10.76, 3.02, 25.41], [-8.96, 1.56, 25.88], [-8.95, 2.45, 26.76], [-10.77, 0.94, 27.16], [-12.54, 4.84, 7.64], [-12.54, 6.93, 8.02], [-10.74, 4.22, 8.9], [-10.74, 6.36, 9.38], [-10.75, 4.46, 11.09], [-10.75, 6.61, 11.57], [-12.54, 3.86, 12.49], [-12.54, 6.0, 12.96], [-12.54, 4.1, 14.67], [-12.54, 6.24, 15.14], [-12.54, 7.08, 16.07], [-10.75, 5.63, 16.53], [-10.75, 3.74, 18.24], [-10.75, 5.88, 18.71], [-10.75, 6.72, 19.64], [-12.54, 5.27, 20.1], [-10.75, 6.96, 21.81], [-12.54, 5.51, 22.28], [-12.52, 6.36, 23.19], [-10.74, 4.91, 23.69], [-12.54, 6.61, 25.4], [-10.75, 5.15, 25.88], [-10.75, 6.03, 26.77], [-12.57, 4.52, 27.16], [-7.16, 1.25, 7.64], [-7.16, 3.34, 8.02], [-5.37, 0.63, 8.9], [-5.37, 2.77, 9.38], [-5.37, 0.87, 11.09], [-5.38, 3.02, 11.57], [-7.16, 0.27, 12.49], [-7.16, 2.41, 12.96], [-7.16, 0.51, 14.67], [-7.16, 2.65, 15.14], [-7.16, 3.49, 16.07], [-5.37, 2.04, 16.53], [-5.37, 0.15, 18.24], [-5.37, 2.29, 18.71], [-5.37, 3.13, 19.64], [-7.16, 1.68, 20.1], [-5.37, 3.37, 21.81], [-7.16, 1.92, 22.28], [-7.17, 2.77, 23.2], [-5.37, 1.32, 23.69], [-7.16, 3.03, 25.4], [-5.37, 1.56, 25.86], [-5.39, 2.49, 26.69], [-7.13, 0.95, 27.14], [-8.96, 4.84, 7.64], [-8.96, 6.93, 8.02], [-7.16, 4.22, 8.9], [-7.16, 6.36, 9.38], [-7.17, 4.46, 11.09], [-7.17, 6.61, 11.57], [-8.95, 3.86, 12.49], [-8.95, 6.0, 12.96], [-8.95, 4.1, 14.67], [-8.95, 6.24, 15.14], [-8.95, 7.08, 16.07], [-7.16, 5.63, 16.53], [-7.16, 3.74, 18.24], [-7.16, 5.88, 18.71], [-7.16, 6.72, 19.64], [-8.95, 5.27, 20.1], [-7.16, 6.96, 21.81], [-8.95, 5.51, 22.28], [-8.95, 6.35, 23.2], [-7.16, 4.91, 23.69], [-8.96, 6.6, 25.41], [-7.17, 5.17, 25.88], [-7.15, 6.04, 26.76], [-8.95, 4.53, 27.15], [-3.58, 1.25, 7.64], [-3.58, 3.34, 8.02], [-1.79, 0.63, 8.9], [-1.79, 2.77, 9.38], [-1.79, 0.87, 11.09], [-1.79, 3.02, 11.57], [-3.58, 0.27, 12.49], [-3.58, 2.41, 12.96], [-3.58, 0.51, 14.67], [-3.58, 2.65, 15.14], [-3.58, 3.49, 16.07], [-1.79, 2.04, 16.53], [-1.79, 0.15, 18.24], [-1.79, 2.29, 18.71], [-1.79, 3.13, 19.64], [-3.58, 1.68, 20.1], [-1.79, 3.37, 21.81], [-3.58, 1.92, 22.28], [-3.58, 2.77, 23.19], [-1.79, 1.32, 23.68], [-3.59, 3.03, 25.41], [-1.81, 1.53, 25.84], [-1.78, 2.51, 26.6], [-3.53, 0.97, 27.29], [-5.37, 4.84, 7.64], [-5.37, 6.93, 8.02], [-3.58, 4.22, 8.9], [-3.58, 6.36, 9.38], [-3.58, 4.46, 11.09], [-3.59, 6.61, 11.57], [-5.37, 3.86, 12.49], [-5.37, 6.0, 12.96], [-5.37, 4.1, 14.67], [-5.37, 6.24, 15.14], [-5.37, 7.08, 16.07], [-3.58, 5.63, 16.53], [-3.58, 3.74, 18.24], [-3.58, 5.88, 18.71], [-3.58, 6.72, 19.64], [-5.37, 5.27, 20.1], [-3.58, 6.96, 21.81], [-5.37, 5.51, 22.28], [-5.37, 6.36, 23.2], [-3.58, 4.91, 23.69], [-5.35, 6.62, 25.41], [-3.59, 5.19, 25.86], [-3.57, 6.05, 26.76], [-5.34, 4.55, 27.16], [-0.0, 1.25, 7.64], [-0.0, 3.34, 8.02], [-12.54, 0.63, 8.9], [-12.53, 2.77, 9.38], [-12.54, 0.87, 11.09], [-12.54, 3.02, 11.57], [-14.33, 0.27, 12.49], [0.0, 2.41, 12.96], [-0.0, 0.51, 14.67], [-0.0, 2.65, 15.14], [-0.0, 3.49, 16.07], [-12.54, 2.04, 16.53], [-12.54, 0.15, 18.24], [-12.54, 2.29, 18.71], [-12.54, 3.13, 19.64], [-0.0, 1.68, 20.1], [-12.54, 3.37, 21.81], [0.0, 1.92, 22.28], [-14.32, 2.77, 23.2], [-12.53, 1.32, 23.69], [-14.31, 3.0, 25.4], [-12.54, 1.54, 25.87], [-12.54, 2.45, 26.73], [-0.08, 0.88, 27.24], [-1.79, 4.84, 7.64], [-1.79, 6.93, 8.02], [-14.33, 4.22, 8.9], [-14.32, 6.36, 9.38], [-0.0, 4.46, 11.09], [-0.0, 6.61, 11.57], [-1.79, 3.86, 12.49], [-1.79, 6.0, 12.96], [-1.79, 4.1, 14.67], [-1.79, 6.24, 15.14], [-1.79, 7.08, 16.07], [-0.0, 5.63, 16.53], [-0.0, 3.74, 18.24], [0.0, 5.88, 18.71], [0.0, 6.72, 19.64], [-1.79, 5.27, 20.1], [-0.0, 6.96, 21.81], [-1.79, 5.51, 22.28], [-1.79, 6.36, 23.19], [-14.32, 4.9, 23.66], [-1.8, 6.62, 25.39], [-14.3, 5.11, 25.8], [-14.32, 6.04, 26.63], [-1.76, 4.57, 27.07], [-9.78, 4.66, 56.11], [-11.54, 3.13, 56.36], [-12.98, 6.6, 55.81], [-13.65, 4.36, 56.08], [-10.86, 6.27, 54.68], [-9.43, 2.27, 53.88], [-12.74, 3.18, 54.09], [-11.54, 4.79, 52.81], [-13.83, 0.26, 52.77], [-2.33, 2.19, 52.57], [-0.87, 3.8, 51.56], [-4.31, 4.89, 51.1], [-10.74, 0.78, 51.32], [-8.93, 6.35, 51.36], [-7.6, 2.81, 51.03], [-6.87, 0.51, 50.95], [-2.7, 0.78, 50.62], [-9.82, 2.49, 49.9], [-14.02, 2.67, 49.65], [-0.52, 0.41, 49.53], [-1.73, 4.06, 49.18], [-3.55, 2.46, 49.11], [-11.69, 5.58, 49.15], [-7.97, 6.6, 49.03], [-9.42, 1.03, 47.99], [-6.8, 3.39, 47.85], [-4.21, 5.79, 47.7], [-5.64, 0.2, 46.64], [-1.92, 1.23, 46.54], [-10.04, 4.35, 46.58], [-11.87, 2.75, 46.5], [-13.08, 6.39, 46.16], [-13.9, 4.12, 46.04], [-3.73, 4.37, 45.77], [-10.89, 6.07, 45.09], [-6.76, 6.24, 44.75], [-5.92, 3.98, 44.68], [-4.72, 0.47, 44.3], [-2.87, 6.1, 44.28], [-9.15, 2.07, 44.26], [-12.75, 3.0, 44.15], [-11.35, 4.66, 43.14], [-13.96, 7.01, 42.98], [-2.23, 2.17, 42.82], [-0.84, 3.84, 41.81], [-4.44, 4.76, 41.71], [-10.72, 0.73, 41.7], [-8.87, 6.35, 41.65], [-7.67, 2.84, 41.3], [-6.85, 0.58, 41.2], [-2.71, 0.77, 40.88], [-9.87, 2.46, 40.22], [-14.02, 2.71, 39.92], [-0.52, 0.44, 39.8], [-1.73, 4.09, 39.45], [-3.55, 2.49, 39.39], [-11.69, 5.62, 39.43], [-7.97, 6.64, 39.3], [-9.42, 1.06, 38.26], [-6.8, 3.43, 38.13], [-4.21, 5.82, 37.98], [-5.64, 0.24, 36.91], [-1.92, 1.26, 36.81], [-10.04, 4.39, 36.86], [-11.87, 2.79, 36.78], [-13.08, 6.42, 36.44], [-13.88, 4.14, 36.2], [-3.78, 4.35, 36.08], [-10.88, 6.08, 35.36], [-6.73, 6.33, 34.98], [-6.0, 4.02, 34.95], [-4.66, 0.48, 34.57], [-2.85, 6.04, 34.63], [-9.26, 1.95, 34.87], [-12.64, 3.03, 34.34], [-11.19, 4.68, 33.39], [-14.03, 6.61, 33.24], [-2.01, 1.98, 33.19], [-0.8, 3.67, 32.04], [-4.14, 4.43, 32.14], [-2.54, 0.53, 31.23], [-14.07, 2.61, 30.07], [-0.35, 0.32, 30.17], [-1.89, 3.76, 29.73], [-3.64, 2.15, 29.83]], "relaxed_positions_A": [[-10.75, 1.25, 7.64], [-10.75, 3.34, 8.02], [-8.95, 0.63, 8.9], [-8.95, 2.77, 9.38], [-8.96, 0.87, 11.09], [-8.96, 3.02, 11.57], [-10.75, 0.27, 12.49], [-10.75, 2.41, 12.96], [-10.75, 0.51, 14.67], [-10.75, 2.65, 15.14], [-10.75, 3.49, 16.07], [-8.95, 2.04, 16.53], [-8.95, 0.15, 18.24], [-8.95, 2.29, 18.71], [-8.95, 3.13, 19.64], [-10.75, 1.68, 20.1], [-8.95, 3.37, 21.81], [-10.75, 1.92, 22.28], [-10.75, 2.75, 23.21], [-8.96, 1.31, 23.69], [-10.76, 3.01, 25.4], [-8.96, 1.54, 25.89], [-8.95, 2.43, 26.77], [-10.76, 0.92, 27.13], [-12.54, 4.84, 7.64], [-12.54, 6.93, 8.02], [-10.74, 4.22, 8.9], [-10.74, 6.36, 9.38], [-10.75, 4.46, 11.09], [-10.75, 6.61, 11.57], [-12.54, 3.86, 12.49], [-12.54, 6.0, 12.96], [-12.54, 4.1, 14.67], [-12.54, 6.24, 15.14], [-12.54, 7.08, 16.07], [-10.75, 5.63, 16.53], [-10.75, 3.74, 18.24], [-10.75, 5.88, 18.71], [-10.75, 6.72, 19.64], [-12.54, 5.27, 20.1], [-10.75, 6.96, 21.81], [-12.54, 5.51, 22.28], [-12.53, 6.35, 23.2], [-10.75, 4.9, 23.69], [-12.54, 6.6, 25.38], [-10.75, 5.13, 25.89], [-10.75, 6.02, 26.77], [-12.57, 4.51, 27.15], [-7.16, 1.25, 7.64], [-7.16, 3.34, 8.02], [-5.37, 0.63, 8.9], [-5.37, 2.77, 9.38], [-5.37, 0.87, 11.09], [-5.38, 3.02, 11.57], [-7.16, 0.27, 12.49], [-7.16, 2.41, 12.96], [-7.16, 0.51, 14.67], [-7.16, 2.65, 15.14], [-7.16, 3.49, 16.07], [-5.37, 2.04, 16.53], [-5.37, 0.15, 18.24], [-5.37, 2.29, 18.71], [-5.37, 3.13, 19.64], [-7.16, 1.68, 20.1], [-5.37, 3.37, 21.81], [-7.16, 1.92, 22.28], [-7.17, 2.76, 23.21], [-5.37, 1.31, 23.69], [-7.17, 3.02, 25.39], [-5.36, 1.54, 25.88], [-5.38, 2.47, 26.71], [-7.14, 0.93, 27.12], [-8.96, 4.84, 7.64], [-8.96, 6.93, 8.02], [-7.16, 4.22, 8.9], [-7.16, 6.36, 9.38], [-7.17, 4.46, 11.09], [-7.17, 6.61, 11.57], [-8.95, 3.86, 12.49], [-8.95, 6.0, 12.96], [-8.95, 4.1, 14.67], [-8.95, 6.24, 15.14], [-8.95, 7.08, 16.07], [-7.16, 5.63, 16.53], [-7.16, 3.74, 18.24], [-7.16, 5.88, 18.71], [-7.16, 6.72, 19.64], [-8.95, 5.27, 20.1], [-7.16, 6.96, 21.81], [-8.95, 5.51, 22.28], [-8.96, 6.35, 23.21], [-7.16, 4.91, 23.69], [-8.96, 6.6, 25.39], [-7.17, 5.15, 25.88], [-7.16, 6.02, 26.78], [-8.96, 4.51, 27.12], [-3.58, 1.25, 7.64], [-3.58, 3.34, 8.02], [-1.79, 0.63, 8.9], [-1.79, 2.77, 9.38], [-1.79, 0.87, 11.09], [-1.79, 3.02, 11.57], [-3.58, 0.27, 12.49], [-3.58, 2.41, 12.96], [-3.58, 0.51, 14.67], [-3.58, 2.65, 15.14], [-3.58, 3.49, 16.07], [-1.79, 2.04, 16.53], [-1.79, 0.15, 18.24], [-1.79, 2.29, 18.71], [-1.79, 3.13, 19.64], [-3.58, 1.68, 20.1], [-1.79, 3.37, 21.81], [-3.58, 1.92, 22.28], [-3.58, 2.77, 23.2], [-1.79, 1.32, 23.68], [-3.58, 3.02, 25.39], [-1.8, 1.54, 25.87], [-1.77, 2.5, 26.67], [-3.55, 0.94, 27.26], [-5.37, 4.84, 7.64], [-5.37, 6.93, 8.02], [-3.58, 4.22, 8.9], [-3.58, 6.36, 9.38], [-3.58, 4.46, 11.09], [-3.59, 6.61, 11.57], [-5.37, 3.86, 12.49], [-5.37, 6.0, 12.96], [-5.37, 4.1, 14.67], [-5.37, 6.24, 15.14], [-5.37, 7.08, 16.07], [-3.58, 5.63, 16.53], [-3.58, 3.74, 18.24], [-3.58, 5.88, 18.71], [-3.58, 6.72, 19.64], [-5.37, 5.27, 20.1], [-3.58, 6.96, 21.81], [-5.37, 5.51, 22.28], [-5.37, 6.35, 23.21], [-3.58, 4.9, 23.69], [-5.35, 6.62, 25.39], [-3.58, 5.16, 25.87], [-3.59, 6.04, 26.75], [-5.36, 4.53, 27.09], [-0.0, 1.25, 7.64], [-0.0, 3.34, 8.02], [-12.54, 0.63, 8.9], [-12.53, 2.77, 9.38], [-12.54, 0.87, 11.09], [-12.54, 3.02, 11.57], [-14.33, 0.27, 12.49], [0.0, 2.41, 12.96], [0.0, 0.51, 14.67], [0.0, 2.65, 15.14], [0.0, 3.49, 16.07], [-12.54, 2.04, 16.53], [-12.54, 0.15, 18.24], [-12.54, 2.29, 18.71], [-12.54, 3.13, 19.64], [0.0, 1.68, 20.1], [-12.54, 3.37, 21.81], [0.0, 1.92, 22.28], [-14.32, 2.76, 23.21], [-12.54, 1.31, 23.69], [-14.31, 3.0, 25.38], [-12.54, 1.52, 25.89], [-12.54, 2.43, 26.76], [-0.06, 0.88, 27.2], [-1.79, 4.84, 7.64], [-1.79, 6.93, 8.02], [-14.33, 4.22, 8.9], [-14.32, 6.36, 9.38], [-0.0, 4.46, 11.09], [-0.0, 6.61, 11.57], [-1.79, 3.86, 12.49], [-1.79, 6.0, 12.96], [-1.79, 4.1, 14.67], [-1.79, 6.24, 15.14], [-1.79, 7.08, 16.07], [0.0, 5.63, 16.53], [0.0, 3.74, 18.24], [0.0, 5.88, 18.71], [0.0, 6.72, 19.64], [-1.79, 5.27, 20.1], [0.0, 6.96, 21.81], [-1.79, 5.51, 22.28], [-1.79, 6.36, 23.2], [-14.33, 4.89, 23.67], [-1.8, 6.63, 25.37], [-14.31, 5.1, 25.82], [-14.32, 6.04, 26.65], [-1.76, 4.58, 27.07], [-9.74, 4.67, 56.11], [-11.51, 3.14, 56.36], [-12.95, 6.61, 55.81], [-13.61, 4.37, 56.08], [-10.83, 6.27, 54.68], [-9.4, 2.28, 53.88], [-12.7, 3.19, 54.09], [-11.5, 4.79, 52.81], [-13.79, 0.26, 52.77], [-2.29, 2.2, 52.57], [-0.83, 3.81, 51.56], [-4.27, 4.9, 51.1], [-10.71, 0.79, 51.32], [-8.9, 6.36, 51.36], [-7.57, 2.82, 51.03], [-6.83, 0.52, 50.95], [-2.66, 0.79, 50.62], [-9.78, 2.5, 49.9], [-13.99, 2.68, 49.65], [-0.49, 0.42, 49.53], [-1.69, 4.07, 49.18], [-3.52, 2.47, 49.11], [-11.65, 5.59, 49.15], [-7.94, 6.61, 49.03], [-9.38, 1.04, 47.99], [-6.77, 3.4, 47.85], [-4.17, 5.8, 47.7], [-5.6, 0.21, 46.64], [-1.89, 1.24, 46.54], [-10.01, 4.36, 46.58], [-11.83, 2.76, 46.5], [-13.05, 6.4, 46.16], [-13.86, 4.13, 46.04], [-3.7, 4.38, 45.77], [-10.85, 6.08, 45.09], [-6.72, 6.24, 44.75], [-5.88, 3.99, 44.68], [-4.69, 0.48, 44.3], [-2.83, 6.1, 44.28], [-9.12, 2.08, 44.26], [-12.72, 3.01, 44.15], [-11.32, 4.67, 43.14], [-13.92, 7.02, 42.98], [-2.19, 2.18, 42.82], [-0.81, 3.85, 41.81], [-4.4, 4.77, 41.71], [-10.69, 0.73, 41.7], [-8.84, 6.36, 41.65], [-7.64, 2.85, 41.3], [-6.81, 0.59, 41.2], [-2.67, 0.78, 40.88], [-9.83, 2.47, 40.22], [-13.99, 2.72, 39.92], [-0.49, 0.45, 39.8], [-1.69, 4.1, 39.45], [-3.52, 2.5, 39.39], [-11.65, 5.63, 39.43], [-7.94, 6.64, 39.3], [-9.38, 1.07, 38.26], [-6.77, 3.43, 38.13], [-4.17, 5.83, 37.98], [-5.6, 0.25, 36.91], [-1.89, 1.27, 36.81], [-10.01, 4.39, 36.86], [-11.83, 2.8, 36.78], [-13.05, 6.43, 36.44], [-13.83, 4.16, 36.22], [-3.78, 4.35, 36.07], [-10.86, 6.1, 35.38], [-6.72, 6.3, 35.02], [-5.97, 4.01, 34.96], [-4.65, 0.47, 34.57], [-2.84, 6.05, 34.64], [-9.18, 1.99, 34.83], [-12.62, 3.08, 34.33], [-11.15, 4.71, 33.41], [-14.06, 6.58, 33.18], [-2.02, 1.96, 33.23], [-0.81, 3.61, 32.02], [-4.08, 4.49, 32.07], [-2.58, 0.49, 31.3], [-14.09, 2.47, 30.06], [-0.47, 0.21, 30.15], [-1.9, 3.63, 29.67], [-3.67, 2.06, 29.85]], "largest_force_eV_per_A": 0.038}, "notes_on_the_results": {"warnings": ["Alone, the slab of Ba₃As₁₄ has states deep in its gap, as a face that isn't fully reconstructed does. Its bare levels, the dipole and the work may therefore be far from a real surface's, and so may the line-up where the crystals hardly bond."]}, "run_times": ["structure search with the learned potential PET-MAD and D3 (277 atoms): 867 s on 16 vCPUs (AMD EPYC).", "r²SCAN+rVV10 potentials and edges of a bulk crystal in our DFT code, 2 runs (4 to 34 atoms): 5 to 16 s each on 16 vCPUs (AMD EPYC).", "HSE06 band edges of a bulk crystal in our DFT code (4 atoms): 4 s on 16 vCPUs (AMD EPYC).", "HSE06 band edges of a bulk crystal in our DFT code (34 atoms): 66 s on 60 vCPUs (Intel Xeon).", "r²SCAN+rVV10 relaxation of a slab in our DFT code, 3 runs (85 to 277 atoms): 96 to 1,144 s each on 16 vCPUs (Intel Xeon).", "r²SCAN+rVV10 single point of a slab in our DFT code, 3 runs (85 to 277 atoms): 69 to 628 s each on 16 vCPUs (Intel Xeon)."]}